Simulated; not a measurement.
{"series": "Reactions of Ir(acac)(cod) in the gas: oxidative addition", "what_changes": "the other molecule", "about": "These values are gathered from the members' own records, and the series may have further members that aren't given here. A pair of members is compared in the methods that have both. The methods disagree on it if two put it in opposite orders, each by more than any stated margin, and it's otherwise too close to tell if one is within that margin. Signs are counted likewise. A percentage is null where the mean size is within the margin. Agreement between methods doesn't show that they're right.", "quantities": [{"quantity": "the reaction's enthalpy at 298 K, in kJ/mol", "methods_and_checks": ["Single points in def2-TZVPD in PySCF, on ωB97X-D3(BJ) structures (or in a few cases ωB97X-V's) that the learned potential OrbMol-v2 proposed, with harmonic thermal terms. Each is one reaction of free molecules in the gas, which was listed by rule, and the pair may react faster in another way. Against measurements on small molecules, ωB97M-V missed three of our five marks. Its reaction enthalpies are off by 7 kJ/mol on average (8%) in 27 cases with no transition metal, which passed, and by 20 (24%) in 14 with one, which missed. Its 16 rates of abstraction are off threefold on average, which passed. Its 12 other rates are off twentyfold, and their changes between like cases by 106%, which missed. The worst are its only two of transition metals: Ti(NMe2)4 with NH3 is ten million times too slow, for no known reason, and Fe(CO)4 with H2, which changes spin, 20,000 times too fast. Its 20 activation energies are off by 7 kJ/mol (42%), which missed. In that order CCSD(T), which lacks that Ti case, is off by 6%, 16%, elevenfold, eightfold and 21%. Four more cases have no calculated rate. Nearly all the rates are of silanes and germanes, and none is of Mo, W, Ru, Rh or Ir, nor of an exchange between centres, a silylation, an addition to an oxo or a transfer of O."], "members": [{"member": "Ir(acac)(cod) + CH3CH2I → Ir(C2H5)(acac)(cod)I (acac is acetylacetonate, C5H7O2) (cod is 1,5-cyclooctadiene, C8H12)", "note": "Its own record has doubts.", "ωB97M-V": -52.5, "PW6B95-D3(BJ)": -46.7, "PBE0-D3(BJ)": -42.0, "r²SCAN-D4": -53.2}, {"member": "Ir(acac)(cod) + CH3OH → IrH(CH3O)(acac)(cod) (acac is acetylacetonate, C5H7O2) (cod is 1,5-cyclooctadiene, C8H12)", "note": "Its own record has doubts.", "ωB97M-V": 29.7, "PW6B95-D3(BJ)": 43.3, "PBE0-D3(BJ)": 39.2, "r²SCAN-D4": 14.9}, {"member": "Ir(acac)(cod) + CH4 → IrH(acac)(CH3)(cod) (acac is acetylacetonate, C5H7O2) (cod is 1,5-cyclooctadiene, C8H12)", "note": "Its own record has doubts.", "ωB97M-V": 50.4, "PW6B95-D3(BJ)": 68.0, "PBE0-D3(BJ)": 57.6, "r²SCAN-D4": 47.3}, {"member": "Ir(acac)(cod) + H2 → IrH2(acac)(cod) (acac is acetylacetonate, C5H7O2) (cod is 1,5-cyclooctadiene, C8H12)", "note": "Its own record has doubts.", "ωB97M-V": -5.6, "PW6B95-D3(BJ)": 10.6, "PBE0-D3(BJ)": 0.2, "r²SCAN-D4": -6.2}, {"member": "Ir(acac)(cod) + H2O → IrH(acac)(cod)(OH) (acac is acetylacetonate, C5H7O2) (cod is 1,5-cyclooctadiene, C8H12)", "note": "Its own record has doubts.", "ωB97M-V": 37.7, "PW6B95-D3(BJ)": 49.8, "PBE0-D3(BJ)": 45.7, "r²SCAN-D4": 22.4}, {"member": "Ir(acac)(cod) + HCl → IrH(acac)(cod)Cl (acac is acetylacetonate, C5H7O2) (cod is 1,5-cyclooctadiene, C8H12)", "note": "Its own record has doubts.", "ωB97M-V": -61.0, "PW6B95-D3(BJ)": -50.3, "PBE0-D3(BJ)": -55.9, "r²SCAN-D4": -69.5}, {"member": "Ir(acac)(cod) + HI → IrH(acac)(cod)I (acac is acetylacetonate, C5H7O2) (cod is 1,5-cyclooctadiene, C8H12)", "note": "Its own record has doubts.", "ωB97M-V": -90.7, "PW6B95-D3(BJ)": -82.5, "PBE0-D3(BJ)": -88.9, "r²SCAN-D4": -94.7}, {"member": "Ir(acac)(cod) + N2H4 → Ir(acac)(NH2)2(cod) (acac is acetylacetonate, C5H7O2) (cod is 1,5-cyclooctadiene, C8H12)", "note": "Its own record has doubts.", "ωB97M-V": -37.2, "PW6B95-D3(BJ)": -25.1, "PBE0-D3(BJ)": -21.7, "r²SCAN-D4": -53.4}, {"member": "Ir(acac)(cod) + NH3 → IrH(acac)(NH2)(cod) (acac is acetylacetonate, C5H7O2) (cod is 1,5-cyclooctadiene, C8H12)", "note": "Its own record has doubts.", "ωB97M-V": 52.6, "PW6B95-D3(BJ)": 65.9, "PBE0-D3(BJ)": 58.1, "r²SCAN-D4": 40.0}, {"member": "Ir(acac)(cod) + Si2H6 → Ir(SiH3)2(acac)(cod) (acac is acetylacetonate, C5H7O2) (cod is 1,5-cyclooctadiene, C8H12)", "note": "Its own record has doubts.", "ωB97M-V": -89.2, "PW6B95-D3(BJ)": -74.2, "PBE0-D3(BJ)": -71.5, "r²SCAN-D4": -73.4}, {"member": "Ir(acac)(cod) + SiH2Cl2 → Ir(SiH2Cl)(acac)(cod)Cl (acac is acetylacetonate, C5H7O2) (cod is 1,5-cyclooctadiene, C8H12)", "note": "Its own record has doubts.", "ωB97M-V": -26.3, "PW6B95-D3(BJ)": -22.0, "PBE0-D3(BJ)": -21.8, "r²SCAN-D4": -24.0}, {"member": "Ir(acac)(cod) + SiH2Cl2 → IrH(SiHCl2)(acac)(cod) (acac is acetylacetonate, C5H7O2) (cod is 1,5-cyclooctadiene, C8H12)", "note": "Its own record has doubts.", "ωB97M-V": -82.1, "PW6B95-D3(BJ)": -69.3, "PBE0-D3(BJ)": -75.2, "r²SCAN-D4": -79.0}, {"member": "Ir(acac)(cod) + SiH4 → IrH(SiH3)(acac)(cod) (acac is acetylacetonate, C5H7O2) (cod is 1,5-cyclooctadiene, C8H12)", "note": "Its own record has doubts.", "ωB97M-V": -40.6, "PW6B95-D3(BJ)": -27.4, "PBE0-D3(BJ)": -37.1, "r²SCAN-D4": -42.5}], "agreement": {"margin": 4.0, "all methods": {"on_each_member's_sign": {"agree": 12, "disagree": 1}, "on_each_pair's_order": {"agree": 70, "disagree": 2, "too_close_to_tell": 6}}, "PW6B95-D3(BJ) against ωB97M-V": {"on_each_member's_sign": {"agree": 12, "disagree": 1}, "on_each_pair's_order": {"agree": 73, "disagree": 0, "too_close_to_tell": 5}, "mean_difference": 11.9, "mean_absolute_difference_as_percent_of_the_mean_size": 23.6, "mean_absolute_difference_in_changes_between_members_as_percent_of_their_mean_size": 7.1}, "PBE0-D3(BJ) against ωB97M-V": {"on_each_member's_sign": {"agree": 12, "disagree": 0, "too_close_to_tell": 1}, "on_each_pair's_order": {"agree": 73, "disagree": 0, "too_close_to_tell": 5}, "mean_difference": 7.81, "mean_absolute_difference_as_percent_of_the_mean_size": 15.5, "mean_absolute_difference_in_changes_between_members_as_percent_of_their_mean_size": 8.2}, "r²SCAN-D4 against ωB97M-V": {"on_each_member's_sign": {"agree": 13, "disagree": 0}, "on_each_pair's_order": {"agree": 72, "disagree": 1, "too_close_to_tell": 5}, "mean_difference": -4.35, "mean_absolute_difference_as_percent_of_the_mean_size": 15.1, "mean_absolute_difference_in_changes_between_members_as_percent_of_their_mean_size": 16.8}}}, {"quantity": "the enthalpy of the fastest path's highest saddle over the free reactants at 298 K, in kJ/mol", "methods_and_checks": ["Single points in def2-TZVPD in PySCF, on ωB97X-D3(BJ) structures (or in a few cases ωB97X-V's) that the learned potential OrbMol-v2 proposed, with harmonic thermal terms. Each is one reaction of free molecules in the gas, which was listed by rule, and the pair may react faster in another way. Against measurements on small molecules, ωB97M-V missed three of our five marks. Its reaction enthalpies are off by 7 kJ/mol on average (8%) in 27 cases with no transition metal, which passed, and by 20 (24%) in 14 with one, which missed. Its 16 rates of abstraction are off threefold on average, which passed. Its 12 other rates are off twentyfold, and their changes between like cases by 106%, which missed. The worst are its only two of transition metals: Ti(NMe2)4 with NH3 is ten million times too slow, for no known reason, and Fe(CO)4 with H2, which changes spin, 20,000 times too fast. Its 20 activation energies are off by 7 kJ/mol (42%), which missed. In that order CCSD(T), which lacks that Ti case, is off by 6%, 16%, elevenfold, eightfold and 21%. Four more cases have no calculated rate. Nearly all the rates are of silanes and germanes, and none is of Mo, W, Ru, Rh or Ir, nor of an exchange between centres, a silylation, an addition to an oxo or a transfer of O."], "members": [{"member": "Ir(acac)(cod) + CH3CH2I → Ir(C2H5)(acac)(cod)I (acac is acetylacetonate, C5H7O2) (cod is 1,5-cyclooctadiene, C8H12)", "note": "Its own record has doubts.", "ωB97M-V": 129.3, "PW6B95-D3(BJ)": 119.1, "PBE0-D3(BJ)": 120.9, "r²SCAN-D4": 106.8}, {"member": "Ir(acac)(cod) + CH3OH → IrH(CH3O)(acac)(cod) (acac is acetylacetonate, C5H7O2) (cod is 1,5-cyclooctadiene, C8H12)", "note": "Its own record has doubts.", "ωB97M-V": 130.4, "PW6B95-D3(BJ)": 137.7, "PBE0-D3(BJ)": 128.2, "r²SCAN-D4": 103.8}, {"member": "Ir(acac)(cod) + CH4 → IrH(acac)(CH3)(cod) (acac is acetylacetonate, C5H7O2) (cod is 1,5-cyclooctadiene, C8H12)", "note": "Its own record has doubts.", "ωB97M-V": 126.4, "PW6B95-D3(BJ)": 140.6, "PBE0-D3(BJ)": 124.3, "r²SCAN-D4": 117.3}, {"member": "Ir(acac)(cod) + H2 → IrH2(acac)(cod) (acac is acetylacetonate, C5H7O2) (cod is 1,5-cyclooctadiene, C8H12)", "note": "Its own record has doubts.", "ωB97M-V": 50.0, "PW6B95-D3(BJ)": 64.6, "PBE0-D3(BJ)": 47.7, "r²SCAN-D4": 45.1}, {"member": "Ir(acac)(cod) + H2O → IrH(acac)(cod)(OH) (acac is acetylacetonate, C5H7O2) (cod is 1,5-cyclooctadiene, C8H12)", "note": "Its own record has doubts.", "ωB97M-V": 139.2, "PW6B95-D3(BJ)": 146.9, "PBE0-D3(BJ)": 135.8, "r²SCAN-D4": 113.4}, {"member": "Ir(acac)(cod) + HCl → IrH(acac)(cod)Cl (acac is acetylacetonate, C5H7O2) (cod is 1,5-cyclooctadiene, C8H12)", "note": "Its own record has doubts.", "ωB97M-V": 34.0, "PW6B95-D3(BJ)": 33.5, "PBE0-D3(BJ)": 21.9, "r²SCAN-D4": 7.9}, {"member": "Ir(acac)(cod) + HI → IrH(acac)(cod)I (acac is acetylacetonate, C5H7O2) (cod is 1,5-cyclooctadiene, C8H12)", "note": "Its own record has doubts.", "ωB97M-V": -11.2, "PW6B95-D3(BJ)": -19.0, "PBE0-D3(BJ)": -30.4, "r²SCAN-D4": -37.9}, {"member": "Ir(acac)(cod) + N2H4 → Ir(acac)(NH2)2(cod) (acac is acetylacetonate, C5H7O2) (cod is 1,5-cyclooctadiene, C8H12)", "note": "Its own record has doubts.", "ωB97M-V": 182.2, "PW6B95-D3(BJ)": 172.3, "PBE0-D3(BJ)": 169.2, "r²SCAN-D4": 133.2}, {"member": "Ir(acac)(cod) + NH3 → IrH(acac)(NH2)(cod) (acac is acetylacetonate, C5H7O2) (cod is 1,5-cyclooctadiene, C8H12)", "note": "Its own record has doubts.", "ωB97M-V": 136.5, "PW6B95-D3(BJ)": 146.0, "PBE0-D3(BJ)": 132.4, "r²SCAN-D4": 116.6}, {"member": "Ir(acac)(cod) + Si2H6 → Ir(SiH3)2(acac)(cod) (acac is acetylacetonate, C5H7O2) (cod is 1,5-cyclooctadiene, C8H12)", "note": "Its own record has doubts.", "ωB97M-V": 37.4, "PW6B95-D3(BJ)": 30.3, "PBE0-D3(BJ)": 35.5, "r²SCAN-D4": 37.5}, {"member": "Ir(acac)(cod) + SiH2Cl2 → Ir(SiH2Cl)(acac)(cod)Cl (acac is acetylacetonate, C5H7O2) (cod is 1,5-cyclooctadiene, C8H12)", "note": "Its own record has doubts.", "ωB97M-V": 34.7, "PW6B95-D3(BJ)": 31.6, "PBE0-D3(BJ)": 30.8, "r²SCAN-D4": 29.2}, {"member": "Ir(acac)(cod) + SiH2Cl2 → IrH(SiHCl2)(acac)(cod) (acac is acetylacetonate, C5H7O2) (cod is 1,5-cyclooctadiene, C8H12)", "note": "Its own record has doubts.", "ωB97M-V": 2.5, "PW6B95-D3(BJ)": 0.3, "PBE0-D3(BJ)": -2.3, "r²SCAN-D4": 0.5}, {"member": "Ir(acac)(cod) + SiH4 → IrH(SiH3)(acac)(cod) (acac is acetylacetonate, C5H7O2) (cod is 1,5-cyclooctadiene, C8H12)", "note": "Its own record has doubts.", "ωB97M-V": 23.4, "PW6B95-D3(BJ)": 25.5, "PBE0-D3(BJ)": 19.7, "r²SCAN-D4": 21.8}], "agreement": {"margin": 4.0, "all methods": {"on_each_member's_sign": {"agree": 12, "disagree": 0, "too_close_to_tell": 1}, "on_each_pair's_order": {"agree": 68, "disagree": 1, "too_close_to_tell": 9}}, "PW6B95-D3(BJ) against ωB97M-V": {"on_each_member's_sign": {"agree": 12, "disagree": 0, "too_close_to_tell": 1}, "on_each_pair's_order": {"agree": 71, "disagree": 0, "too_close_to_tell": 7}, "mean_difference": 1.12, "mean_absolute_difference_as_percent_of_the_mean_size": 9.3, "mean_absolute_difference_in_changes_between_members_as_percent_of_their_mean_size": 14.2}, "PBE0-D3(BJ) against ωB97M-V": {"on_each_member's_sign": {"agree": 12, "disagree": 0, "too_close_to_tell": 1}, "on_each_pair's_order": {"agree": 70, "disagree": 0, "too_close_to_tell": 8}, "mean_difference": -6.24, "mean_absolute_difference_as_percent_of_the_mean_size": 7.8, "mean_absolute_difference_in_changes_between_members_as_percent_of_their_mean_size": 7.7}, "r²SCAN-D4 against ωB97M-V": {"on_each_member's_sign": {"agree": 12, "disagree": 0, "too_close_to_tell": 1}, "on_each_pair's_order": {"agree": 68, "disagree": 1, "too_close_to_tell": 9}, "mean_difference": -16.9, "mean_absolute_difference_as_percent_of_the_mean_size": 21.2, "mean_absolute_difference_in_changes_between_members_as_percent_of_their_mean_size": 22.2}}}]}